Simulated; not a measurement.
{"material": "amorphous Mg₅₀Si₅₀ oxynitride with 36% N", "family": "silicate, aluminate and oxynitride glasses", "design": {"Al": 0, "Mg": 50, "Sr": 0, "La": 0, "Y": 0, "Sc": 0, "Ta": 0, "Ti": 0, "nitrogen": 36}, "nominal_atomic_percent": {"Mg": 22.02, "Si": 22.02, "O": 35.82, "N": 20.15}, "method": "One small cell of this glass, which a learned potential quenched from the melt. r²SCAN in the DFT code relaxed the atoms without spin, in a cell whose volume the potential had set, and HSE06 was run on the result. A gap lies between a cell's highest filled and lowest empty levels at Γ, so tail and defect states count. The formation energy is from the elements' crystals and O₂ and N₂ molecules, with no correction. The quench is many orders of magnitude faster than any real melt's, and the glass has no hydrogen or pores, so a deposited film may be denser or lighter. This composition may crystallise, unmix or lose nitrogen when it is really melted.", "check_against_measurements": "None of these values has been checked against measurements.", "atoms_in_the_cell": {"Mg": 17, "N": 16, "O": 29, "Si": 18}, "shows_crystalline_order": false, "formation_energy_ev_per_atom": -2.234, "r2scan_gap_ev": 3.249, "hse06_gap_ev": 4.131, "relaxation": {"converged": true, "steps": 5, "energy_change_ev": -0.076, "largest_force_left_ev_per_angstrom": 0.032}, "structure_from_the_learned_potential": {"cubic_cell_side_angstrom": 9.847, "positions_angstrom": {"Mg": [[9.734, 0.509, 8.671], [9.462, 8.638, 4.957], [6.316, 7.705, 2.873], [5.942, 2.761, 0.484], [1.713, 4.172, 0.704], [6.874, 9.528, 5.918], [2.786, 3.878, 4.685], [7.524, 0.711, 1.509], [9.187, 8.201, 0.73], [7.698, 3.018, 7.834], [8.331, 5.545, 5.234], [6.303, 7.96, 9.368], [5.918, 3.423, 5.68], [8.475, 5.09, 0.379], [4.389, 5.144, 0.252], [1.772, 6.722, 5.458], [2.888, 1.116, 9.509]], "N": [[1.424, 0.242, 2.931], [5.125, 6.077, 2.155], [8.494, 3.527, 4.537], [7.73, 6.531, 8.768], [1.786, 0.936, 7.664], [0.018, 4.875, 2.116], [5.056, 6.443, 8.299], [2.463, 5.929, 7.384], [1.491, 3.772, 6.866], [7.325, 4.166, 1.844], [0.943, 1.794, 5.078], [3.369, 8.021, 3.065], [3.366, 2.227, 3.693], [9.202, 2.054, 2.632], [3.138, 9.815, 5.256], [2.337, 5.629, 3.704]], "O": [[2.76, 5.879, 1.124], [9.297, 2.06, 7.456], [7.055, 6.063, 3.835], [5.842, 1.55, 2.248], [0.008, 6.703, 4.308], [5.465, 3.799, 3.768], [3.904, 7.256, 5.69], [9.499, 8.406, 8.603], [6.503, 4.199, 9.062], [7.277, 1.526, 9.355], [2.52, 9.278, 0.639], [8.108, 7.938, 6.273], [6.996, 4.815, 6.696], [7.235, 8.535, 1.289], [9.511, 0.284, 0.792], [4.36, 3.457, 1.427], [3.276, 3.889, 8.97], [0.866, 7.563, 2.023], [5.665, 8.808, 4.442], [8.405, 0.509, 4.81], [3.285, 8.569, 7.748], [4.764, 1.42, 9.114], [1.137, 8.468, 6.153], [6.291, 9.298, 7.915], [4.104, 3.919, 6.259], [9.659, 6.091, 6.949], [0.338, 4.818, 9.174], [6.36, 1.826, 6.884], [1.501, 2.175, 0.794]], "Si": [[0.589, 1.248, 1.759], [6.258, 5.016, 2.864], [4.072, 8.539, 4.592], [9.149, 1.929, 4.404], [6.496, 5.54, 8.096], [8.734, 7.35, 7.656], [6.068, 0.993, 8.304], [3.087, 4.247, 7.437], [4.7, 2.599, 2.772], [8.71, 3.754, 2.789], [0.908, 5.165, 7.729], [2.303, 9.447, 6.746], [3.778, 7.066, 7.381], [2.289, 1.066, 4.206], [0.935, 2.145, 6.786], [2.138, 8.755, 2.079], [0.794, 6.097, 2.976], [3.474, 6.314, 2.539]]}}, "structure_relaxed_by_dft": {"cubic_cell_side_angstrom": 9.847, "positions_angstrom": {"Mg": [[9.754, 0.527, 8.675], [9.484, 8.653, 4.987], [6.307, 7.692, 2.876], [5.953, 2.754, 0.505], [1.711, 4.174, 0.708], [6.854, 9.543, 5.923], [2.826, 3.885, 4.643], [7.537, 0.712, 1.521], [9.198, 8.213, 0.729], [7.688, 3.015, 7.829], [8.321, 5.542, 5.246], [6.282, 7.974, 9.393], [5.916, 3.42, 5.664], [8.468, 5.087, 0.393], [4.38, 5.113, 0.256], [1.776, 6.719, 5.44], [2.9, 1.123, 9.513]], "N": [[1.424, 0.23, 2.933], [5.135, 6.065, 2.137], [8.484, 3.518, 4.54], [7.705, 6.544, 8.784], [1.787, 0.945, 7.66], [0.012, 4.875, 2.128], [5.039, 6.442, 8.303], [2.45, 5.94, 7.402], [1.483, 3.782, 6.874], [7.317, 4.129, 1.84], [0.946, 1.788, 5.084], [3.389, 8.019, 3.047], [3.362, 2.22, 3.668], [9.213, 2.055, 2.637], [3.156, 9.816, 5.257], [2.334, 5.637, 3.692]], "O": [[2.759, 5.878, 1.11], [9.305, 2.078, 7.451], [7.067, 6.045, 3.829], [5.859, 1.55, 2.236], [0.01, 6.72, 4.308], [5.453, 3.803, 3.764], [3.897, 7.249, 5.687], [9.485, 8.419, 8.603], [6.48, 4.208, 9.068], [7.284, 1.537, 9.348], [2.538, 9.274, 0.64], [8.099, 7.948, 6.279], [6.985, 4.815, 6.695], [7.251, 8.527, 1.303], [9.514, 0.288, 0.799], [4.359, 3.441, 1.422], [3.275, 3.884, 8.955], [0.871, 7.562, 2.015], [5.668, 8.788, 4.446], [8.401, 0.509, 4.82], [3.301, 8.583, 7.753], [4.77, 1.411, 9.124], [1.152, 8.459, 6.173], [6.296, 9.303, 7.924], [4.102, 3.937, 6.238], [9.63, 6.089, 6.945], [0.32, 4.816, 9.175], [6.36, 1.819, 6.878], [1.499, 2.175, 0.795]], "Si": [[0.596, 1.246, 1.763], [6.26, 5.001, 2.856], [4.073, 8.529, 4.585], [9.156, 1.925, 4.403], [6.48, 5.537, 8.096], [8.715, 7.357, 7.665], [6.066, 1.002, 8.307], [3.083, 4.254, 7.424], [4.707, 2.587, 2.758], [8.705, 3.748, 2.8], [0.898, 5.182, 7.729], [2.314, 9.454, 6.751], [3.766, 7.071, 7.381], [2.29, 1.063, 4.204], [0.942, 2.15, 6.782], [2.153, 8.757, 2.079], [0.788, 6.104, 2.975], [3.481, 6.299, 2.521]]}}, "run_times": ["a learned potential's quench at 7 K/ps in LAMMPS, 4 melts to a run, 4 runs (400 to 404 atoms): 5,325 to 5,374 s each on 4 vCPUs (AMD EPYC, Intel Xeon).", "a learned potential's quench of 6 small cells in LAMMPS (80 atoms): 237 s on 4 vCPUs (Intel Xeon).", "r²SCAN relaxation, 6 runs (79 to 80 atoms): 25 to 41 s each on 16 vCPUs (AMD EPYC, Intel Xeon).", "r²SCAN single point, 6 runs (79 to 80 atoms): 6 to 15 s each on 16 vCPUs (AMD EPYC, Intel Xeon).", "HSE06 single point, 6 runs (79 to 80 atoms): 14 to 33 s each on 16 vCPUs (AMD EPYC, Intel Xeon)."]}